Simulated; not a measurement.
{"series": "Pairs of Se on a site of Si with a defect between the sites in silicon, at the charge 0", "what_changes": "the partner", "about": "These values are gathered from the members' own records, and the series may have further members that aren't given here. A pair of members is compared in the methods that have both. The methods disagree on it if two put it in opposite orders, each by more than any stated margin, and it's otherwise too close to tell if one is within that margin. Signs are counted likewise. A percentage is null where the mean size is within the margin. Agreement between methods doesn't show that they're right.", "quantities": [{"quantity": "the relaxation volume, in Å³", "methods_and_checks": ["Plane-wave PAW DFT, from supercells' stresses, with each method on its own lattice. Against measurements, and as a share of their mean size, HSE06 missed the volumes of 12 dopants in Si, Ge, GaAs and diamond by 20% on average, the pressure shifts of 16 levels in Si, Ge, GaAs and InP by 19%, and the traceless dipoles of 6 defects in Si and diamond by 26%, with every clear sign right. Most of those levels' shifts are largely the band's own. No other host was checked, and so no oxide or nitride."], "members": [{"member": "an interstitial Cl", "HSE06": 21.0, "DD-r²SCAN": 22.0, "r²SCAN": 22.2}, {"member": "an interstitial F", "HSE06": 14.8, "DD-r²SCAN": 14.9, "r²SCAN": 15.0}, {"member": "an interstitial H", "HSE06": 8.1, "DD-r²SCAN": 8.6, "r²SCAN": 8.5}, {"member": "an interstitial Ni", "HSE06": 7.0, "DD-r²SCAN": 7.0, "r²SCAN": 6.9}, {"member": "an interstitial O", "HSE06": 15.0, "DD-r²SCAN": 15.0, "r²SCAN": 15.0}], "agreement": {"margin": 0.7, "all methods": {"on_each_member's_sign": {"agree": 5, "disagree": 0}, "on_each_pair's_order": {"agree": 9, "disagree": 0, "too_close_to_tell": 1}}, "DD-r²SCAN against HSE06": {"on_each_member's_sign": {"agree": 5, "disagree": 0}, "on_each_pair's_order": {"agree": 9, "disagree": 0, "too_close_to_tell": 1}, "mean_difference": 0.32, "mean_absolute_difference_as_percent_of_the_mean_size": 2.4, "mean_absolute_difference_in_changes_between_members_as_percent_of_their_mean_size": 7.2}, "r²SCAN against HSE06": {"on_each_member's_sign": {"agree": 5, "disagree": 0}, "on_each_pair's_order": {"agree": 9, "disagree": 0, "too_close_to_tell": 1}, "mean_difference": 0.34, "mean_absolute_difference_as_percent_of_the_mean_size": 2.9, "mean_absolute_difference_in_changes_between_members_as_percent_of_their_mean_size": 8.6}}}]}